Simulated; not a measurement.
{"reaction": "Ru(C2H5)Cp(CO)2 + SiHCl3 → Ru(SiCl3)Cp(CO)2 + C2H6", "what": "Silylation in the gas: the SiCl3 of SiHCl3 takes the place of C2H5 on Ru, and that leaves with its H.", "abbreviations": {"Cp": "cyclopentadienyl, C5H5"}, "about": "One reaction of two uncharged molecules in the gas. The first is a precursor for atomic layer or chemical vapour deposition, a fragment of one or the product of its earlier exchanges, and the other a co-reactant, etchant, by-product or radical that it may meet. Such reactions run where doses overlap, and are only analogues of those on a surface. The reaction was listed by rule, so the same pair may react faster in another way, and its molecules may never have been made. Each is taken as a monomer, though some, such as BH3 and many of Al's, dimerise. Formulas show which atoms are joined, and no multiple bonds.", "method": {"program": "PySCF 2.15.1, in Gaussian basis sets with density fitting. Elements beyond Kr have scalar-relativistic core potentials, and lighter ones no relativity.", "search": "The learned potential OrbMol-v2 searched each molecule's shapes, conformers and spins. It sought the path from random guesses with the bonds half made, and by drawing the free molecules together, and followed each saddle down on both sides. Isomers of one complex are taken to interconvert freely.", "structures": "The lowest few forms of each molecule and the lowest path's saddles were relaxed in ωB97X-D3(BJ), in def2-TZVP with def2-SVP on C and H. So were that path's intermediates, and the reactants' complex and the deepest one where the potential binds them by over 34 kJ/mol, in one whole spin. That functional also gave the harmonic vibrations (by finite differences), the dipoles, the Mayer bond orders and the Hirshfeld charges, whose free atoms are spherical, spin-restricted Hartree–Fock ones.", "energies": "Single points on those structures in def2-TZVPD, with no counterpoise correction. ωB97M-V is the main method, and each molecule has the spin that is lowest in it. Open shells are unrestricted, and so is a singlet saddle, pair's complex or molecule with a partly filled d shell, where ωB97X-D3(BJ) finds that lower. Those states were tested for stability only in that functional, from which the others start. The d⁰ molecules of Cr, Ru and Os were tested too, unless a doubt says otherwise, but are taken as open shells only where all four functionals prefer that by 8 kJ/mol or more, since exact exchange favours it. Other singlet molecules are restricted and untested. r²SCAN has no exact exchange, and usually puts barriers too low. Spin–orbit coupling is left out, but for the levels of free O, OH and halogen atoms, which are from separate first-order PBE0 runs in our DFT code.", "thermal_terms": "Ideal gases at 1 bar, of rigid rotors with unscaled harmonic vibrations, each in one conformer. The entropy of modes under about 100 cm⁻¹ is damped by Grimme's formula. All the methods share these terms.", "rates": "Transition-state theory from the free reactants over each saddle, with Eckart's tunnelling. That is in series with their meeting, as hard spheres 5 Å across, and with the products' parting, by detailed balance with such a meeting (or for a single product, with its falling apart at kT/h). They're forward rates, in the limit of high pressure, with any complex in a steady state. An error of 10 kJ/mol changes one eightfold at 300 °C. The shared entropies' error can be tenfold too, and isn't in the spread."}, "known_errors": ["Against measurements on small molecules, ωB97M-V missed three of our five marks. Its reaction enthalpies are off by 7 kJ/mol on average (8%) in 27 cases with no transition metal, which passed, and by 20 (24%) in 14 with one, which missed. Its 16 rates of abstraction are off threefold on average, which passed. Its 12 other rates are off twentyfold, and their changes between like cases by 106%, which missed. The worst are its only two of transition metals: Ti(NMe2)4 with NH3 is ten million times too slow, for no known reason, and Fe(CO)4 with H2, which changes spin, 20,000 times too fast. Its 20 activation energies are off by 7 kJ/mol (42%), which missed. In that order CCSD(T), which lacks that Ti case, is off by 6%, 16%, elevenfold, eightfold and 21%. Four more cases have no calculated rate. Nearly all the rates are of silanes and germanes, and none is of Mo, W, Ru, Rh or Ir, nor of an exchange between centres, a silylation, an addition to an oxo or a transfer of O.", "In 47 random cases with a rate, most of them small, a separate search from other random starts gave one over ten times higher in 1 (2%), by 300,000 times, and over ten times lower in 2.", "DFT refines only the potential's lowest saddle for a stage, unless that fails. "], "molecules": {"Ru(C2H5)Cp(CO)2": {"spin": "singlet", "reacting_bonds": ["Ru–C 2.13 Å, order 0.91"], "charges_e": ["Ru +0.33"], "dipole_D": 2.94, "symmetry_number": 1}, "SiHCl3": {"spin": "singlet", "reacting_bonds": ["H–Si 1.47 Å, order 0.94"], "dipole_D": 0.83, "symmetry_number": 3}, "Ru(SiCl3)Cp(CO)2": {"spin": "singlet", "reacting_bonds": ["Ru–Si 2.30 Å, order 0.94"], "charges_e": ["Ru +0.25"], "dipole_D": 6.01, "symmetry_number": 1}, "C2H6": {"spin": "singlet", "reacting_bonds": ["H–C 1.10 Å, order 0.98"], "dipole_D": 0.0, "symmetry_number": 6}}, "reaction_enthalpy_at_298_K_kJ_mol": {"ωB97M-V": -166.4, "PW6B95-D3(BJ)": -165.6, "PBE0-D3(BJ)": -167.7, "r²SCAN-D4": -155.0, "range": "12.7 kJ/mol, 8% of their mean size", "signs": "agree"}, "of_which_zero_point_kJ_mol": 4.5, "reaction_entropy_at_298_K_J_mol_K": -26.7, "ωB97M-V_reaction_free_energy_at_1_bar_kJ_mol": {"100 °C": -155.8, "200 °C": -152.3, "300 °C": -148.6, "400 °C": -144.8}, "paths": [{"whole_spin": "singlet", "tries": 200, "path": "The lowest found. A lower one may exist.", "stages": [{"imaginary_mode_cm-1": "97i", "enthalpy_over_the_free_reactants_at_298_K_kJ_mol": {"ωB97M-V": 143.2, "PW6B95-D3(BJ)": 145.0, "PBE0-D3(BJ)": 136.9, "r²SCAN-D4": 140.0, "range": "8.1 kJ/mol, 6% of their mean size", "signs": "agree"}, "of_which_zero_point_kJ_mol": -2.3, "entropy_at_298_K_J_mol_K": -185.3, "parting": ["Ru–C 2.21 Å, order 0.81", "H–Si 1.90 Å, order 0.29"], "forming": ["Ru–Si 2.33 Å, order 0.88", "H–C 1.88 Å, order 0.13"], "other_bonds_between_the_two": ["Ru–H 1.58 Å, order 0.57"], "charge_on_the_first_reactants_atoms_e": 0.16, "structure_Å": "Ru 0.00 0.00 0.00; C -1.14 1.89 0.12; H -1.69 1.96 1.07; H -1.91 1.89 -0.67; C -0.23 3.10 -0.05; H -0.82 4.03 -0.02; H 0.32 3.08 -1.00; H 0.52 3.17 0.75; C 0.43 -0.61 2.31; H -0.45 -0.98 2.84; C 0.66 0.76 2.00; H 0.00 1.59 2.24; C 1.93 0.84 1.37; H 2.42 1.75 1.04; C 2.62 -0.43 1.66; H 3.65 -0.65 1.39; C 1.72 -1.29 2.22; H 1.89 -2.33 2.49; C -0.01 0.55 -1.80; O -0.02 0.91 -2.88; C 1.25 -1.53 -0.41; O 1.91 -2.38 -0.75; Cl -3.39 -0.60 -1.40; Si -1.65 -1.48 -0.73; H -1.53 0.07 0.38; Cl -2.20 -2.81 0.73; Cl -1.07 -2.64 -2.32"}]}], "rates": {"°C": [100, 200, 300, 400], "log10_rate_constant_cm3_per_molecule_and_s": {"ωB97M-V": [-36.2, -31.8, -28.9, -26.8], "PW6B95-D3(BJ)": [-36.5, -32.0, -29.1, -27.0], "PBE0-D3(BJ)": [-35.3, -31.1, -28.3, -26.3], "r²SCAN-D4": [-35.8, -31.5, -28.6, -26.6], "range": [1.2, 0.9, 0.8, 0.7]}, "ωB97M-V_log10_chance_per_collision": [-26.6, -22.2, -19.4, -17.3], "ωB97M-V_limited_at_300_°C_by": "a saddle", "ωB97M-V_tunnelling_factor_at_the_highest_saddle": [1.0, 1.0, 1.0, 1.0]}, "doubts": ["Some of these results are doubtful; see the notes after them."], "notes_on_the_results": {"doubts": ["On the potential the singlet saddle's descent towards the reactants stops in a strained form, about 135 kJ/mol over them. The way between the two wasn't sought, so the barrier may be higher."]}, "run_times": ["search over shapes, conformers and spins, with the learned potential OrbMol-v2, 4 runs (5 to 22 atoms): 12 to 219 s each on 4 vCPUs (AMD EPYC).", "ωB97X-D3(BJ) relaxations and vibrations, and single points in four functionals, in PySCF, 2 runs (5 to 22 atoms): 83 to 4,046 s each on 8 vCPUs (AMD EPYC, Intel Xeon).", "ωB97X-D3(BJ) relaxations and vibrations, and single points in four functionals, in PySCF (19 atoms): 4,249 s on 16 vCPUs (AMD EPYC).", "ωB97X-D3(BJ) relaxations and vibrations, and single points in four functionals, in PySCF (8 atoms): 34 s on 4 vCPUs (AMD EPYC).", "search for a reaction's path, with the learned potential OrbMol-v2, 2 runs (27 atoms): 1,631 to 1,746 s each on 16 vCPUs (AMD EPYC).", "ωB97X-D3(BJ) saddle search and vibrations, and single points in four functionals, in PySCF (27 atoms): 11,946 s on 32 vCPUs (AMD EPYC)."]}